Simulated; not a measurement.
{"series": "Interstitials at the I2 stacking fault on (0 0 0 1) in hcp Ti", "what_changes": "the guest", "about": "These values are gathered from the members' own records, and the series may have further members that aren't given here. A pair of members is compared in the methods that have both. The methods disagree on it if two put it in opposite orders, each by more than any stated margin, and it's otherwise too close to tell if one is within that margin. Signs are counted likewise. A percentage is null where the mean size is within the margin. Agreement between methods doesn't show that they're right.", "quantities": [{"quantity": "the segregation energy on the lowest site found in the fault's own layers, in eV", "methods_and_checks": ["Each energy is against a site far from the fault, and is negative where the fault binds the guest. r²SCAN relaxed a member in our DFT code, with plane waves and PAW, and any other functional is a single point on that structure, scaled to its own volume but for HSE06 and TASK. These segregation energies haven't been checked against measurements."], "members": [{"member": "interstitial H", "r2SCAN": -0.276, "PBEsol": -0.255, "RPBE": -0.244}, {"member": "interstitial He", "r2SCAN": -0.507, "PBEsol": -0.428, "RPBE": -0.429, "r2SCAN in VASP": -0.52}, {"member": "interstitial B", "r2SCAN": -0.493, "PBEsol": -0.426, "RPBE": -0.427}, {"member": "interstitial C", "note": "From 1 of the 4 starts whole atomic planes slid, which moved or undid the fault. This cell's dense sheet of guests can bring that about, but a lone guest couldn't, so what slid is left out.", "r2SCAN": -0.194, "PBEsol": -0.171, "RPBE": -0.155}, {"member": "interstitial N", "r2SCAN": -0.106, "PBEsol": -0.105, "RPBE": -0.085}, {"member": "interstitial O", "note": "A site over 4 Å from the fault lies 0.07 eV below the reference. It may be a real trap, or a form that the search missed in the perfect crystal, which would make the binding too strong.", "r2SCAN": -0.092, "PBEsol": -0.102, "RPBE": -0.086}, {"member": "interstitial F", "note": "A site over 4 Å from the fault lies 0.12 eV below the reference. It may be a real trap, or a form that the search missed in the perfect crystal, which would make the binding too strong. r²SCAN gave the host's atoms moments of up to 0.41 μB, though it isn't a magnet. It tends to overstate metals' magnetism.", "r2SCAN": -0.174, "PBEsol": -0.212, "RPBE": -0.203}], "agreement": {"margin": 0.01, "all methods": {"on_each_member's_sign": {"agree": 7, "disagree": 0}, "on_each_pair's_order": {"agree": 18, "disagree": 1, "too_close_to_tell": 2}}, "PBEsol against r2SCAN": {"on_each_member's_sign": {"agree": 7, "disagree": 0}, "on_each_pair's_order": {"agree": 18, "disagree": 1, "too_close_to_tell": 2}, "mean_difference": 0.0204, "mean_absolute_difference_as_percent_of_the_mean_size": 13.0, "mean_absolute_difference_in_changes_between_members_as_percent_of_their_mean_size": 24.8}, "RPBE against r2SCAN": {"on_each_member's_sign": {"agree": 7, "disagree": 0}, "on_each_pair's_order": {"agree": 18, "disagree": 1, "too_close_to_tell": 2}, "mean_difference": 0.0304, "mean_absolute_difference_as_percent_of_the_mean_size": 14.7, "mean_absolute_difference_in_changes_between_members_as_percent_of_their_mean_size": 21.6}}}]}